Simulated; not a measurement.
{"series": "The cleavage of hcp crystals on (0 0 0 1), with Ni on their sites, 1 in 4 cells", "what_changes": "the crystal", "about": "These values are gathered from the members' own records, and the series may have further members that aren't given here. A pair of members is compared in the methods that have both. The methods disagree on it if two put it in opposite orders, each by more than any stated margin, and it's otherwise too close to tell if one is within that margin. Signs are counted likewise. A percentage is null where the mean size is within the margin. Agreement between methods doesn't show that they're right.", "quantities": [{"quantity": "the change in the relaxed work of separation, in eV for each guest", "methods_and_checks": [{"for": ["Co"], "about": "The work of separation is the energy to part the crystal at a cut, per unit area, and so is the sum of the two new faces' energies. The rigid one moves the two sides apart with no atom relaxed, and the traction is its slope with the opening. The relaxed work's change for each guest is the guest's energy on the new face less that in the crystal, which is the segregation energy in Rice and Wang's theory of embrittlement. A negative one weakens the crystal. The number of guests is fixed, as in a fast fracture, and every cell is neutral. PBEsol relaxed a member in VASP 6.6.1 (a patched build), and any other functional is a single point on its structures, strained to its own lattice but for HSE06 and r²SCAN+rVV10. On the cases calculated so far, the main method missed its check against published measurements, most of them taken from abstracts or at second hand: against solutes' measured enthalpies of segregation to elements' surfaces, the sign was right in 63 of 69. The size was off by 85% (0.33 eV) at the median of 30, and typically 1.7 times the measured one, and the order was right in 87% of the pairs whose measurements differ by over 30%."}, {"for": ["Ru"], "about": "The work of separation is the energy to part the crystal at a cut, per unit area, and so is the sum of the two new faces' energies. The rigid one moves the two sides apart with no atom relaxed, and the traction is its slope with the opening. The relaxed work's change for each guest is the guest's energy on the new face less that in the crystal, which is the segregation energy in Rice and Wang's theory of embrittlement. A negative one weakens the crystal. The number of guests is fixed, as in a fast fracture, and every cell is neutral. r²SCAN relaxed a member in VASP 6.6.1 (a patched build), and any other functional is a single point on its structures, strained to its own lattice but for HSE06 and r²SCAN+rVV10. On the cases calculated so far, the main method missed its check against published measurements, most of them taken from abstracts or at second hand: against solutes' measured enthalpies of segregation to elements' surfaces, the sign was right in 63 of 69. The size was off by 85% (0.33 eV) at the median of 30, and typically 1.7 times the measured one, and the order was right in 87% of the pairs whose measurements differ by over 30%."}], "members": [{"member": "Co", "PBEsol": -0.08, "r2SCAN": 0.01, "RPBE": -0.07, "r2SCAN+rVV10": 0.01}, {"member": "Ru", "r2SCAN": -0.53, "PBEsol": -0.57, "RPBE": -0.54, "r2SCAN+rVV10": -0.54}], "agreement": {"margin": 0.03, "all methods": {"on_each_member's_sign": {"agree": 1, "disagree": 0, "too_close_to_tell": 1}, "on_each_pair's_order": {"agree": 1, "disagree": 0}}, "r2SCAN against PBEsol": {"on_each_member's_sign": {"agree": 1, "disagree": 0, "too_close_to_tell": 1}, "on_each_pair's_order": {"agree": 1, "disagree": 0}, "mean_difference": 0.065, "mean_absolute_difference_as_percent_of_the_mean_size": 20.0, "mean_absolute_difference_in_changes_between_members_as_percent_of_their_mean_size": 10.2}, "RPBE against PBEsol": {"on_each_member's_sign": {"agree": 2, "disagree": 0}, "on_each_pair's_order": {"agree": 1, "disagree": 0}, "mean_difference": 0.02, "mean_absolute_difference_as_percent_of_the_mean_size": 6.2, "mean_absolute_difference_in_changes_between_members_as_percent_of_their_mean_size": 4.1}, "r2SCAN+rVV10 against PBEsol": {"on_each_member's_sign": {"agree": 1, "disagree": 0, "too_close_to_tell": 1}, "on_each_pair's_order": {"agree": 1, "disagree": 0}, "mean_difference": 0.06, "mean_absolute_difference_as_percent_of_the_mean_size": 18.5, "mean_absolute_difference_in_changes_between_members_as_percent_of_their_mean_size": 12.2}}}, {"quantity": "the change in the peak of the rigid traction, in per cent", "methods_and_checks": [{"for": ["Co"], "about": "The work of separation is the energy to part the crystal at a cut, per unit area, and so is the sum of the two new faces' energies. The rigid one moves the two sides apart with no atom relaxed, and the traction is its slope with the opening. The relaxed work's change for each guest is the guest's energy on the new face less that in the crystal, which is the segregation energy in Rice and Wang's theory of embrittlement. A negative one weakens the crystal. The number of guests is fixed, as in a fast fracture, and every cell is neutral. PBEsol relaxed a member in VASP 6.6.1 (a patched build), and any other functional is a single point on its structures, strained to its own lattice but for HSE06 and r²SCAN+rVV10. On the cases calculated so far, the main method missed its check against published measurements, most of them taken from abstracts or at second hand: against solutes' measured enthalpies of segregation to elements' surfaces, the sign was right in 63 of 69. The size was off by 85% (0.33 eV) at the median of 30, and typically 1.7 times the measured one, and the order was right in 87% of the pairs whose measurements differ by over 30%."}, {"for": ["Ru"], "about": "The work of separation is the energy to part the crystal at a cut, per unit area, and so is the sum of the two new faces' energies. The rigid one moves the two sides apart with no atom relaxed, and the traction is its slope with the opening. The relaxed work's change for each guest is the guest's energy on the new face less that in the crystal, which is the segregation energy in Rice and Wang's theory of embrittlement. A negative one weakens the crystal. The number of guests is fixed, as in a fast fracture, and every cell is neutral. r²SCAN relaxed a member in VASP 6.6.1 (a patched build), and any other functional is a single point on its structures, strained to its own lattice but for HSE06 and r²SCAN+rVV10. On the cases calculated so far, the main method missed its check against published measurements, most of them taken from abstracts or at second hand: against solutes' measured enthalpies of segregation to elements' surfaces, the sign was right in 63 of 69. The size was off by 85% (0.33 eV) at the median of 30, and typically 1.7 times the measured one, and the order was right in 87% of the pairs whose measurements differ by over 30%."}], "members": [{"member": "Co", "PBEsol": -1.2, "r2SCAN": -2.2, "RPBE": -0.7, "r2SCAN+rVV10": -2.0}, {"member": "Ru", "r2SCAN": -5.5, "PBEsol": -5.4, "RPBE": -6.5, "r2SCAN+rVV10": -5.3}], "agreement": {"margin": 1.0, "all methods": {"on_each_member's_sign": {"agree": 1, "disagree": 0, "too_close_to_tell": 1}, "on_each_pair's_order": {"agree": 1, "disagree": 0}}, "r2SCAN against PBEsol": {"on_each_member's_sign": {"agree": 2, "disagree": 0}, "on_each_pair's_order": {"agree": 1, "disagree": 0}, "mean_difference": -0.55, "mean_absolute_difference_as_percent_of_the_mean_size": 16.7, "mean_absolute_difference_in_changes_between_members_as_percent_of_their_mean_size": 21.4}, "RPBE against PBEsol": {"on_each_member's_sign": {"agree": 1, "disagree": 0, "too_close_to_tell": 1}, "on_each_pair's_order": {"agree": 1, "disagree": 0}, "mean_difference": -0.3, "mean_absolute_difference_as_percent_of_the_mean_size": 24.2, "mean_absolute_difference_in_changes_between_members_as_percent_of_their_mean_size": 38.1}, "r2SCAN+rVV10 against PBEsol": {"on_each_member's_sign": {"agree": 2, "disagree": 0}, "on_each_pair's_order": {"agree": 1, "disagree": 0}, "mean_difference": -0.35, "mean_absolute_difference_as_percent_of_the_mean_size": 13.6, "mean_absolute_difference_in_changes_between_members_as_percent_of_their_mean_size": 21.4}}}]}